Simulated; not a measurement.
{"material": "I-42d AgGaS₂(101) on Pmn2₁ Ag₃AsS₄(010)", "family": "junctions of semiconductors and insulators", "design": {"substrate": "Ag3AsS4", "film": "AgGaS2", "fit": 1}, "method": "One abrupt interface between two stoichiometric slabs in vacuum, at 0 K, with the film strained to the substrate. Indices are on the axes of each space group's standard setting. Each crystal was relaxed beforehand in r²SCAN+rVV10 in VASP. The learned potential PET-MAD ranked its faces and endings, and with D3 chose the arrangement, and but for magnetic metals and some other magnets set the film's thinning and inner displacements and each slab's far face, which DFT holds as they are. r²SCAN+rVV10 in our DFT code (PAW, 480 eV, dipole correction) relaxed up to 6 Å on each side of the interface, and the same atoms of each slab alone, for up to three pairs of endings. The values are those of the pair with the highest work of separation less the cost of its two cuts, which is the potential's less what the bare slabs gain in DFT. Band edges are those of the unstrained bulk crystals in HSE06, plus any spin–orbit shift from r²SCAN in VASP, lined up by the atoms' potentials in each slab's middle, and followed to the interface along any field there.", "check_against_measurements": {"summary": "The valence offsets were compared with published measurements on 103 pairs, whatever face was measured, and the conduction offsets on 40, many of them derived from measured gaps. They were 0.91 and 0.93 eV off (root mean square). Half of the valence offsets were within 0.38 eV, but 19 missed by over 1 eV, and the worst by 3.9 eV. Sorted afterwards, those with a face that is said to be made neutral by a partly filled plane, or with a warning of a field, did no better than predicting no change, and those with a gap of over 6 eV were about 1.2 eV off. The work and the dipole are unchecked. About a fifth of the library was added after this comparison: most of its magnets, ordered alloys and semimetals, every crystal of over 24 atoms, and those with Pr, Nd or a noble gas.", "properties": {"valence offset": {"bar": "missed, with a mean error in a change of 0.92 eV, against a bar of 0.35 and 1.76 for predicting no change", "least_change_taken_as_resolved": "0.95 eV"}, "conduction offset": {"bar": "missed, with a mean error in a change of 0.70 eV, against a bar of 0.35 and 1.42 for predicting no change", "least_change_taken_as_resolved": "0.95 eV"}}}, "known_limit": "Our DFT code often warns that a k-mesh, which is shifted off Γ, lacks the crystal's symmetry. For 107 bulk crystals with that warning, the HSE06 gaps were within 0.1 eV of VASP's. Its effect on the slabs is untested.", "warnings": ["Nothing tests how far the two crystals would react in time, or whether this interface could be grown. Other faces, endings or oxygen contents can give very different values."], "caution": "Some of these results are doubtful; see the notes after them.", "substrate": {"formula": "Ag3AsS4", "space_group": "Pmn2_1", "lattice_lengths_A": [7.725, 6.966, 6.558], "face": "(010)", "cells_in_the_ending": 1, "outer_planes_before_relaxing": "S₂, Ag₂ at 0.3 Å, AgAsS at 1.2 Å, S at 1.7 Å", "on_the_relaxed_bare_face": "each element's outermost atom lies at a depth of 0.0 Å for S, 1.0 Å for Ag and 1.1 Å for As", "hse06_gap_eV": 1.59, "r2scan_rvv10_gap_without_spin_orbit_coupling_eV": 0.87, "spin_orbit_coupling_included": true, "bare_ionisation_energy_eV": 6.25, "bare_electron_affinity_eV": 4.66}, "film": {"formula": "AgGaS2", "space_group": "I-42d", "lattice_lengths_A": [5.735, 5.735, 10.313], "face": "(101)", "cells_in_the_ending": 1, "outer_planes_before_relaxing": "Ag, S at 0.6 Å, Ag at 1.3 Å, S at 2.1 Å", "on_the_relaxed_bare_face": "each element's outermost atom lies at a depth of 0.0 Å for S, 0.4 Å for Ag and 2.0 Å for Ga", "note": "The lattice lengths are the unstrained crystal's, and the bare levels the strained film's.", "hse06_gap_eV": 2.27, "r2scan_rvv10_gap_without_spin_orbit_coupling_eV": 1.56, "spin_orbit_coupling_included": true, "bare_ionisation_energy_eV": 6.23, "bare_electron_affinity_eV": 3.95}, "fit": "3 cells of AgGaS₂(101) on 2 of Ag₃AsS₄(010), with [11-1] along [001], in 101.3 Å² and 248 atoms; the film is strained by +3.0% and −3.1% in the plane and +0.4% along its normal", "values": {"valence_offset_eV": -0.12, "conduction_offset_eV": 0.56, "work_of_separation_J_per_m2": 0.44, "shortest_distance_across_A": 2.53, "interface_dipole_eV": -0.15, "alignment": "between types I and II, as the two valence edges are nearly level"}, "standard_errors": {}, "definitions": {"valence_offset_eV": "The film's valence edge less the substrate's.", "conduction_offset_eV": "The film's conduction edge less the substrate's.", "work_of_separation_J_per_m2": "The energy to part the interface into two relaxed slabs, with the film still strained.", "shortest_distance_across_A": "The shortest distance between an atom of the substrate and one of the film.", "interface_dipole_eV": "How far joining raises the film's levels against the substrate's, from where a common vacuum level puts them."}, "search": ["the learned potential PET-MAD, with D3's dispersion, relaxed 32 placings of 2 pairs of endings, and has a work of separation of 0.42 J/m² for this one", "Ag₃AsS₄ ends, before relaxing and in one cell of its face, in S₂, Ag₂ at 0.3 Å, AgAsS at 1.2 Å, S at 1.7 Å", "AgGaS₂ ends, before relaxing and in one cell of its face, in Ag, S at 0.6 Å, Ag at 1.3 Å, S at 2.1 Å"], "other_endings": ["in the same DFT with AgGaS₂ ending in S, Ga at 0.4 Å, S at 1.1 Å, Ga at 1.7 Å, which ranks 0.09 J/m² behind: valence offset −0.07 eV, conduction offset +0.62 eV, dipole +0.28 eV and work of separation 0.39 J/m², with a bare ionisation energy of 6.60 eV for AgGaS₂ and Ga–S nearest across (its joined cell's furthest atom, of Ag, moved 1.24 Å; less sure, for a field in a slab and a rearranged joined cell)"], "bonding": "shortest distance across 2.53 Å (Ag–S, the film's atom first); contacts within 1.17 times their covalent radii and 0.7 Å of both atoms' shortest: Ag–S 3.9 per nm² at 2.53–2.92 Å, S–Ag 2.0 per nm² at 2.53–2.63 Å, Ag–Ag 3.9 per nm² at 2.91–3.18 Å", "structure": {"cell_A": [[6.558, 0.0, 0.0], [0.0, 15.449, 0.0], [0.0, 0.0, 64.8]], "symbols": "S S Ag Ag As S Ag S S Ag S As Ag Ag S S S S Ag Ag As S Ag S S Ag S As Ag Ag S S S S Ag Ag As S Ag S S Ag S As Ag Ag S S S S Ag Ag As S Ag S S Ag S As Ag Ag S S S S Ag Ag As S Ag S S Ag S As Ag Ag S S S S Ag Ag As S Ag S S Ag S As Ag Ag S S S S Ag Ag As S Ag S S Ag S As Ag Ag S S S S Ag Ag As S Ag S S Ag S As Ag Ag S S S Ga S Ga S Ag S Ag S Ga S Ga S Ag S Ag S Ga S Ga S Ag S Ag S Ga S Ga S Ag S Ag S Ga S Ga S Ag S Ag S Ga S Ga S Ag S Ag S Ga S Ga S Ag S Ag S Ga S Ga S Ag S Ag S Ga S Ga S Ag S Ag S Ga S Ga S Ag S Ag S Ga S Ga S Ag S Ag S Ga S Ga S Ag S Ag S Ga S Ga S Ag S Ag S Ga S Ga S Ag S Ag S Ga S Ga S Ag S Ag", "substrate_atoms": 128, "positions_from_the_learned_potential_A": [[6.11, 2.11, 6.67], [6.11, 5.63, 6.68], [3.9, 1.76, 7.64], [3.9, 5.95, 7.64], [0.22, 3.87, 7.8], [2.41, 3.86, 7.74], [6.39, 0.01, 8.09], [2.48, 0.0, 8.61], [5.9, 3.86, 9.84], [3.29, 3.86, 10.15], [5.66, 15.45, 10.54], [3.47, 15.45, 10.58], [0.34, 2.12, 11.34], [0.34, 5.61, 11.34], [2.79, 1.78, 11.65], [2.79, 5.94, 11.65], [6.07, 2.08, 13.77], [6.07, 5.64, 13.77], [3.62, 1.75, 14.08], [3.62, 5.98, 14.08], [0.19, 3.86, 14.88], [2.37, 3.86, 14.88], [6.53, 0.0, 15.14], [2.55, 0.0, 15.52], [5.83, 3.86, 16.87], [3.25, 3.86, 17.25], [5.65, 0.0, 17.5], [3.47, 0.0, 17.51], [0.34, 2.12, 18.31], [0.34, 5.61, 18.31], [2.79, 1.78, 18.61], [2.79, 5.94, 18.61], [6.07, 2.08, 20.74], [6.07, 5.64, 20.74], [3.62, 1.75, 21.04], [3.62, 5.98, 21.04], [0.19, 3.86, 21.84], [2.37, 3.86, 21.85], [6.53, 0.0, 22.1], [2.55, 0.0, 22.48], [5.83, 3.86, 23.83], [3.25, 3.86, 24.22], [5.65, 0.0, 24.47], [3.47, 0.0, 24.48], [0.34, 2.12, 25.27], [0.34, 5.61, 25.27], [2.79, 1.78, 25.58], [2.79, 5.94, 25.58], [6.07, 2.08, 27.71], [6.07, 5.64, 27.71], [3.63, 1.63, 28.03], [3.6, 5.87, 27.99], [0.19, 3.85, 28.8], [2.38, 3.81, 28.81], [6.17, 15.42, 29.17], [2.27, 0.02, 29.37], [5.85, 3.98, 30.79], [3.23, 3.86, 31.23], [5.22, 0.42, 31.46], [3.01, 0.04, 31.43], [6.22, 2.37, 32.93], [0.88, 5.65, 31.73], [2.2, 1.85, 32.44], [3.15, 5.99, 32.67], [6.11, 9.84, 6.67], [6.11, 13.35, 6.68], [3.9, 9.49, 7.64], [3.9, 13.68, 7.64], [0.22, 11.59, 7.8], [2.41, 11.58, 7.74], [6.39, 7.73, 8.09], [2.48, 7.73, 8.61], [5.9, 11.59, 9.84], [3.29, 11.58, 10.15], [5.66, 7.72, 10.54], [3.47, 7.72, 10.58], [0.34, 9.84, 11.34], [0.34, 13.33, 11.34], [2.79, 9.51, 11.65], [2.79, 13.67, 11.65], [6.07, 9.81, 13.77], [6.07, 13.37, 13.77], [3.62, 9.47, 14.08], [3.62, 13.7, 14.08], [0.19, 11.59, 14.88], [2.37, 11.59, 14.88], [6.53, 7.72, 15.14], [2.55, 7.72, 15.52], [5.83, 11.59, 16.87], [3.25, 11.59, 17.25], [5.65, 7.72, 17.5], [3.47, 7.72, 17.51], [0.34, 9.84, 18.31], [0.34, 13.33, 18.31], [2.79, 9.51, 18.61], [2.79, 13.67, 18.61], [6.07, 9.81, 20.74], [6.07, 13.37, 20.74], [3.62, 9.47, 21.04], [3.62, 13.7, 21.04], [0.19, 11.59, 21.84], [2.37, 11.59, 21.85], [6.53, 7.72, 22.1], [2.55, 7.72, 22.48], [5.83, 11.59, 23.83], [3.25, 11.59, 24.22], [5.65, 7.72, 24.47], [3.47, 7.72, 24.48], [0.34, 9.84, 25.27], [0.34, 13.33, 25.27], [2.79, 9.51, 25.58], [2.79, 13.67, 25.58], [6.07, 9.81, 27.71], [6.07, 13.37, 27.71], [3.59, 9.53, 28.01], [3.62, 13.83, 28.06], [0.18, 11.59, 28.82], [2.37, 11.62, 28.81], [0.22, 7.71, 29.02], [2.8, 7.69, 29.51], [5.79, 11.55, 30.8], [3.15, 11.61, 31.24], [6.0, 7.81, 31.51], [3.77, 7.78, 31.49], [0.54, 9.96, 32.33], [6.49, 13.77, 31.73], [3.09, 9.49, 32.62], [2.31, 13.69, 32.44], [0.42, 11.33, 58.13], [5.87, 12.91, 57.09], [1.48, 7.86, 57.39], [0.45, 9.72, 56.57], [0.43, 14.45, 55.93], [3.65, 11.5, 55.37], [1.36, 10.58, 54.62], [0.25, 12.76, 54.04], [2.26, 7.31, 53.15], [1.23, 9.31, 52.74], [1.23, 14.18, 52.12], [4.44, 10.9, 51.48], [2.27, 10.37, 51.02], [1.11, 12.49, 50.24], [5.31, 11.82, 49.58], [2.03, 8.88, 49.0], [1.87, 13.67, 48.12], [5.2, 10.53, 47.71], [3.02, 10.25, 47.08], [1.86, 12.12, 46.45], [6.25, 11.59, 45.99], [2.9, 8.55, 45.21], [0.54, 7.89, 44.55], [6.01, 10.09, 43.97], [3.66, 9.74, 43.09], [2.62, 11.74, 42.68], [0.44, 11.46, 42.05], [5.83, 13.34, 41.42], [1.48, 7.66, 40.96], [0.32, 9.77, 40.18], [0.15, 14.26, 39.52], [3.42, 11.28, 38.96], [1.07, 10.93, 38.11], [0.14, 12.95, 37.65], [2.11, 7.64, 36.82], [0.86, 9.58, 36.29], [1.23, 14.14, 36.05], [1.96, 5.84, 35.07], [1.21, 10.96, 34.55], [6.0, 12.76, 34.46], [2.6, 1.03, 58.13], [1.5, 2.61, 57.09], [3.67, 13.01, 57.39], [2.64, 14.87, 56.57], [2.62, 4.15, 55.93], [5.84, 1.2, 55.37], [3.54, 0.28, 54.62], [2.44, 2.46, 54.04], [4.45, 12.46, 53.15], [3.41, 14.46, 52.74], [3.42, 3.88, 52.12], [0.07, 0.6, 51.48], [4.46, 0.07, 51.02], [3.3, 2.19, 50.24], [0.94, 1.52, 49.58], [4.22, 14.03, 49.0], [4.05, 3.37, 48.12], [0.83, 0.23, 47.71], [5.21, 15.4, 47.08], [4.04, 1.82, 46.45], [1.88, 1.29, 45.99], [5.09, 13.7, 45.21], [2.73, 13.04, 44.55], [1.63, 15.24, 43.97], [5.84, 14.89, 43.09], [4.81, 1.44, 42.68], [2.63, 1.17, 42.05], [1.46, 3.04, 41.42], [3.67, 12.81, 40.96], [2.51, 14.92, 40.18], [2.33, 3.96, 39.52], [5.68, 1.0, 38.96], [3.36, 0.64, 38.1], [2.34, 2.64, 37.66], [4.51, 12.5, 37.04], [3.42, 14.46, 36.47], [3.34, 3.73, 35.93], [3.7, 10.87, 35.1], [4.52, 14.86, 34.55], [3.74, 1.81, 34.43], [4.79, 6.18, 58.13], [3.68, 7.76, 57.09], [5.85, 2.71, 57.39], [4.82, 4.57, 56.57], [4.81, 9.3, 55.93], [1.47, 6.35, 55.37], [5.73, 5.43, 54.62], [4.62, 7.61, 54.04], [0.08, 2.16, 53.15], [5.6, 4.16, 52.74], [5.61, 9.03, 52.12], [2.25, 5.75, 51.48], [0.09, 5.22, 51.02], [5.48, 7.34, 50.24], [3.12, 6.67, 49.58], [6.4, 3.73, 49.0], [6.24, 8.52, 48.12], [3.02, 5.38, 47.71], [0.84, 5.1, 47.08], [6.23, 6.97, 46.45], [4.06, 6.44, 45.99], [0.72, 3.4, 45.21], [4.91, 2.74, 44.55], [3.82, 4.94, 43.97], [1.47, 4.59, 43.09], [0.44, 6.59, 42.68], [4.82, 6.32, 42.05], [3.65, 8.19, 41.42], [5.86, 2.51, 40.96], [4.69, 4.62, 40.18], [4.52, 9.11, 39.52], [1.26, 6.21, 38.85], [5.4, 5.87, 38.03], [4.29, 7.84, 37.59], [0.13, 2.47, 37.16], [5.52, 4.3, 36.38], [5.29, 8.84, 35.78], [6.3, 0.78, 35.49], [6.39, 4.61, 34.33], [5.78, 7.03, 34.12]], "relaxed_positions_A": [[6.11, 2.11, 6.67], [6.11, 5.63, 6.68], [3.9, 1.76, 7.64], [3.9, 5.95, 7.64], [0.22, 3.87, 7.8], [2.41, 3.86, 7.74], [6.39, 0.01, 8.09], [2.48, 0.0, 8.61], [5.9, 3.86, 9.84], [3.29, 3.86, 10.15], [5.66, 15.45, 10.54], [3.47, 15.45, 10.58], [0.34, 2.12, 11.34], [0.34, 5.61, 11.34], [2.79, 1.78, 11.65], [2.79, 5.94, 11.65], [6.07, 2.08, 13.77], [6.07, 5.64, 13.77], [3.62, 1.75, 14.08], [3.62, 5.98, 14.08], [0.19, 3.86, 14.88], [2.37, 3.86, 14.88], [6.53, 0.0, 15.14], [2.55, 0.0, 15.52], [5.83, 3.86, 16.87], [3.25, 3.86, 17.25], [5.65, 0.0, 17.5], [3.47, 0.0, 17.51], [0.34, 2.12, 18.31], [0.34, 5.61, 18.31], [2.79, 1.78, 18.61], [2.79, 5.94, 18.61], [6.07, 2.08, 20.74], [6.07, 5.64, 20.74], [3.62, 1.75, 21.04], [3.62, 5.98, 21.04], [0.19, 3.86, 21.84], [2.37, 3.86, 21.85], [6.53, 0.0, 22.1], [2.55, 0.0, 22.48], [5.83, 3.86, 23.83], [3.25, 3.86, 24.22], [5.65, 0.0, 24.47], [3.47, 0.0, 24.48], [0.34, 2.12, 25.27], [0.34, 5.61, 25.27], [2.79, 1.78, 25.58], [2.79, 5.94, 25.58], [6.07, 2.08, 27.71], [6.07, 5.64, 27.71], [3.62, 1.66, 28.02], [3.6, 5.87, 27.99], [0.18, 3.85, 28.81], [2.37, 3.82, 28.83], [6.21, 15.43, 29.18], [2.29, 0.01, 29.35], [5.85, 3.96, 30.79], [3.25, 3.84, 31.24], [5.2, 0.44, 31.44], [3.0, 0.04, 31.41], [6.23, 2.39, 32.98], [0.86, 5.66, 31.76], [2.17, 1.83, 32.41], [3.15, 5.97, 32.66], [6.11, 9.84, 6.67], [6.11, 13.35, 6.68], [3.9, 9.49, 7.64], [3.9, 13.68, 7.64], [0.22, 11.59, 7.8], [2.41, 11.58, 7.74], [6.39, 7.73, 8.09], [2.48, 7.73, 8.61], [5.9, 11.59, 9.84], [3.29, 11.58, 10.15], [5.66, 7.72, 10.54], [3.47, 7.72, 10.58], [0.34, 9.84, 11.34], [0.34, 13.33, 11.34], [2.79, 9.51, 11.65], [2.79, 13.67, 11.65], [6.07, 9.81, 13.77], [6.07, 13.37, 13.77], [3.62, 9.47, 14.08], [3.62, 13.7, 14.08], [0.19, 11.59, 14.88], [2.37, 11.59, 14.88], [6.53, 7.72, 15.14], [2.55, 7.72, 15.52], [5.83, 11.59, 16.87], [3.25, 11.59, 17.25], [5.65, 7.72, 17.5], [3.47, 7.72, 17.51], [0.34, 9.84, 18.31], [0.34, 13.33, 18.31], [2.79, 9.51, 18.61], [2.79, 13.67, 18.61], [6.07, 9.81, 20.74], [6.07, 13.37, 20.74], [3.62, 9.47, 21.04], [3.62, 13.7, 21.04], [0.19, 11.59, 21.84], [2.37, 11.59, 21.85], [6.53, 7.72, 22.1], [2.55, 7.72, 22.48], [5.83, 11.59, 23.83], [3.25, 11.59, 24.22], [5.65, 7.72, 24.47], [3.47, 7.72, 24.48], [0.34, 9.84, 25.27], [0.34, 13.33, 25.27], [2.79, 9.51, 25.58], [2.79, 13.67, 25.58], [6.07, 9.81, 27.71], [6.07, 13.37, 27.71], [3.59, 9.53, 28.01], [3.62, 13.8, 28.05], [0.18, 11.59, 28.82], [2.36, 11.61, 28.82], [0.21, 7.71, 29.0], [2.79, 7.69, 29.5], [5.81, 11.54, 30.82], [3.17, 11.61, 31.25], [5.99, 7.81, 31.48], [3.76, 7.77, 31.48], [0.54, 9.92, 32.36], [6.48, 13.8, 31.7], [3.09, 9.48, 32.62], [2.31, 13.68, 32.42], [0.4, 11.33, 58.13], [5.85, 12.9, 57.1], [1.46, 7.85, 57.39], [0.43, 9.71, 56.57], [0.42, 14.44, 55.93], [3.63, 11.5, 55.37], [1.34, 10.58, 54.63], [0.23, 12.75, 54.04], [2.24, 7.3, 53.15], [1.21, 9.3, 52.74], [1.22, 14.18, 52.12], [4.42, 10.9, 51.48], [2.26, 10.37, 51.02], [1.1, 12.48, 50.24], [5.29, 11.82, 49.58], [2.01, 8.87, 49.0], [1.85, 13.67, 48.12], [5.18, 10.52, 47.71], [3.01, 10.24, 47.08], [1.84, 12.12, 46.45], [6.23, 11.59, 45.99], [2.89, 8.55, 45.21], [0.52, 7.89, 44.55], [5.99, 10.09, 43.97], [3.64, 9.73, 43.09], [2.6, 11.74, 42.68], [0.43, 11.46, 42.05], [5.82, 13.33, 41.42], [1.47, 7.65, 40.96], [0.3, 9.76, 40.18], [0.13, 14.25, 39.52], [3.41, 11.29, 38.97], [1.06, 10.92, 38.11], [0.14, 12.95, 37.65], [2.1, 7.64, 36.83], [0.86, 9.58, 36.29], [1.21, 14.14, 36.05], [2.0, 5.86, 35.07], [1.23, 10.96, 34.55], [6.01, 12.75, 34.45], [2.59, 1.03, 58.13], [1.48, 2.6, 57.1], [3.65, 13.0, 57.39], [2.62, 14.86, 56.57], [2.6, 4.14, 55.93], [5.82, 1.2, 55.37], [3.52, 0.28, 54.63], [2.42, 2.45, 54.04], [4.43, 12.45, 53.15], [3.39, 14.45, 52.74], [3.4, 3.88, 52.12], [0.05, 0.6, 51.48], [4.44, 0.07, 51.02], [3.28, 2.18, 50.24], [0.92, 1.52, 49.58], [4.2, 14.02, 49.0], [4.03, 3.37, 48.12], [0.81, 0.22, 47.71], [5.19, 15.39, 47.08], [4.03, 1.82, 46.45], [1.86, 1.29, 45.99], [5.07, 13.7, 45.21], [2.71, 13.04, 44.55], [1.62, 15.24, 43.97], [5.83, 14.88, 43.09], [4.79, 1.44, 42.68], [2.61, 1.16, 42.05], [1.44, 3.03, 41.42], [3.65, 12.8, 40.96], [2.49, 14.91, 40.18], [2.31, 3.95, 39.52], [5.67, 1.0, 38.96], [3.35, 0.63, 38.09], [2.34, 2.63, 37.66], [4.51, 12.49, 37.05], [3.42, 14.44, 36.45], [3.34, 3.71, 35.92], [3.74, 10.91, 35.08], [4.53, 14.85, 34.53], [3.75, 1.81, 34.39], [4.77, 6.18, 58.13], [3.67, 7.75, 57.1], [5.84, 2.7, 57.39], [4.8, 4.56, 56.57], [4.79, 9.29, 55.93], [1.45, 6.35, 55.37], [5.71, 5.43, 54.63], [4.6, 7.6, 54.04], [0.06, 2.15, 53.15], [5.58, 4.15, 52.74], [5.59, 9.03, 52.12], [2.23, 5.75, 51.48], [0.07, 5.22, 51.02], [5.47, 7.33, 50.24], [3.11, 6.67, 49.58], [6.38, 3.72, 49.0], [6.22, 8.52, 48.12], [3.0, 5.37, 47.71], [0.82, 5.09, 47.08], [6.21, 6.97, 46.45], [4.05, 6.44, 45.99], [0.7, 3.4, 45.21], [4.9, 2.74, 44.55], [3.8, 4.94, 43.97], [1.45, 4.58, 43.09], [0.42, 6.59, 42.68], [4.8, 6.31, 42.05], [3.63, 8.18, 41.42], [5.84, 2.5, 40.96], [4.68, 4.61, 40.18], [4.5, 9.1, 39.52], [1.24, 6.2, 38.86], [5.39, 5.86, 38.03], [4.29, 7.84, 37.59], [0.13, 2.47, 37.16], [5.52, 4.3, 36.37], [5.29, 8.85, 35.79], [6.28, 0.78, 35.51], [6.41, 4.63, 34.34], [5.8, 7.04, 34.12]], "largest_force_eV_per_A": 0.031}, "notes_on_the_results": {"warnings": ["The slab of AgGaS₂ carries a field, by which its levels are put 0.18 eV higher at the interface than in its middle. The values are less sure for that.", "The joined cell has rearranged, moving an atom of Ag in AgGaS₂ by 1.5 Å, and another search could end elsewhere."]}, "run_times": ["structure search with the learned potential PET-MAD and D3 (248 atoms): 860 s on 16 vCPUs (AMD EPYC).", "r²SCAN+rVV10 potentials and edges of a bulk crystal in our DFT code, 2 runs (8 to 16 atoms): 6 to 13 s each on 16 vCPUs (AMD EPYC).", "HSE06 band edges of a bulk crystal in our DFT code, 2 runs (8 to 16 atoms): 11 to 12 s each on 16 vCPUs (AMD EPYC, Intel Xeon).", "r²SCAN+rVV10 relaxation of a slab in our DFT code, 2 runs (248 atoms): 441 to 791 s each on 60 vCPUs (AMD EPYC, Intel Xeon).", "r²SCAN+rVV10 single point of a slab in our DFT code, 2 runs (248 atoms): 228 to 240 s each on 60 vCPUs (Intel Xeon).", "r²SCAN+rVV10 relaxation of a slab in our DFT code, 3 runs (120 to 128 atoms): 107 to 199 s each on 16 vCPUs (AMD EPYC, Intel Xeon).", "r²SCAN+rVV10 single point of a slab in our DFT code, 3 runs (120 to 128 atoms): 139 to 276 s each on 16 vCPUs (Intel Xeon)."]}